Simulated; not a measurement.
{"material": "Fm-3m TiN(100) on Fd-3m CoCr₂O₄(100)", "family": "metals on semiconductors and insulators", "design": {"substrate": "CoCr2O4", "film": "TiN", "fit": 1}, "method": "One abrupt interface between two stoichiometric slabs in vacuum, at 0 K, with the film strained to the substrate. Indices are on the axes of each space group's standard setting. Each crystal was relaxed beforehand in r²SCAN+rVV10 in VASP. The learned potential PET-MAD ranked its faces and endings, and with D3 chose the arrangement, and but for magnetic metals and some other magnets set the film's thinning and inner displacements and each slab's far face, which DFT holds as they are. r²SCAN+rVV10 in our DFT code (PAW, 480 eV, dipole correction) relaxed up to 6 Å on each side of the interface, and the same atoms of each slab alone, for up to three pairs of endings. The values are those of the pair with the highest work of separation less the cost of its two cuts, which is the potential's less what the bare slabs gain in DFT. Band edges are those of the unstrained bulk crystals in HSE06, plus any spin–orbit shift from r²SCAN in VASP, lined up by the atoms' potentials in each slab's middle, and followed to the interface along any field there.", "check_against_measurements": {"summary": "The barriers were compared with published measurements on 249 pairs, whatever face was measured and with a pair's two barriers related by its measured gap, and were 0.45 eV off for electrons and 0.53 for holes (root mean square), with the largest misses on wide gaps. Their differences between two substrates under one metal beat predicting none, though for electrons only narrowly without the gaps of over 5 eV, but those between two metals on one substrate didn't: they were 0.44 eV off against 0.38, though 70% of those measured at 0.2 eV or more had the right sign. The works were compared with those of 62 pairs, mostly from liquid drops on ceramics or glass and then raised by 28% (the median by which the solid metals' calculated surface energies exceed their liquids' measured surface tensions), and were 0.76 J/m² too high on average, most of all on nitrides, SiC and diamond, and their differences were worse than predicting none (1.04 against 0.54 J/m²). The dipole is unchecked. Where two metals' barriers were calculated to differ by 0.65 eV or more, the measured difference was typically a third of that, so a ranking of metals is the calculation's, and may not hold in real contacts. The 25 electron barriers that were calculated at 0.6 eV or less, with 1.5 eV or more for holes, were 0.5 eV too low on average. About a fifth of the library was added after this comparison: most of its magnets, ordered alloys and semimetals, every crystal of over 24 atoms, and those with Pr, Nd or a noble gas. Eleven electron barriers with those metals, seven of them Cr's, were then 0.77 eV off, or 0.43 without Cr on BN, which was 2.2 eV too low. Three more were stopped unfinished.", "properties": {"electron barrier": {"bar": "missed, with an error in a change of substrate of 0.63 eV, against a bar of 0.40 and 1.31 for predicting no change", "least_change_taken_as_resolved": "0.65 eV"}, "hole barrier": {"bar": "missed, with an error in a change of substrate of 0.80 eV, against a bar of 0.40 and 1.71 for predicting no change", "least_change_taken_as_resolved": "0.8 eV"}}, "failed": {"a barrier's change between two metals on one substrate": "an error of 0.44 eV, against a bar of 0.40 and 0.38 for predicting no change", "work of separation": "an error in a change of 1.04 J/m², against a bar of 0.45 and 0.54 for predicting no change"}}, "known_limit": "Against measurements of liquid metals on crystals with a gap, this method's works of separation did worse than predicting no change. They are those of ideal, clean faces, and can be many times the measured ones, above all on diamond, SiC and nitrides. Our DFT code often warns that a k-mesh, which is shifted off Γ, lacks the crystal's symmetry. For 107 bulk crystals with that warning, the HSE06 gaps were within 0.1 eV of VASP's. Its effect on the slabs is untested.", "warnings": ["HSE06 can miss a magnet's gap by over 1 eV. It makes those of iron(III)'s and chromium(III)'s oxides too wide, and those of manganese(II)'s compounds too narrow.", "Nothing tests how far the two crystals would react in time, or whether this interface could be grown. Other faces, endings or oxygen contents can give very different values."], "caution": "Some of these results are doubtful; see the notes after them.", "substrate": {"formula": "CoCr2O4", "space_group": "Fd-3m", "lattice_lengths_A": [8.302, 8.302, 8.302], "face": "(100)", "cells_in_the_ending": 1, "outer_planes_before_relaxing": "CrO₂, Co at 1.1 Å, Cr₂O₄ at 2.2 Å (the cut goes through a plane of Cr₂O₄, and leaves it partly filled, with CrO₂)", "on_the_relaxed_bare_face": "each element's outermost atom lies at a depth of 0.0 Å for O, 0.7 Å for Cr and 1.0 Å for Co", "hse06_gap_eV": 3.85, "r2scan_rvv10_gap_without_spin_orbit_coupling_eV": 1.65, "spin_orbit_coupling_included": false, "bare_ionisation_energy_eV": 7.75, "bare_electron_affinity_eV": 3.89}, "film": {"formula": "TiN", "space_group": "Fm-3m", "lattice_lengths_A": [4.233, 4.233, 4.233], "face": "(100)", "cells_in_the_ending": 1, "outer_planes_before_relaxing": "TiN, TiN at 2.1 Å", "on_the_relaxed_bare_face": "each element's outermost atom lies at a depth of 0.0 Å for N and 0.2 Å for Ti", "note": "The lattice lengths are the unstrained crystal's, and the bare levels the strained film's.", "bare_work_function_eV": 2.78}, "fit": "4 cells of TiN(100) on 1 of CoCr₂O₄(100), with [01-1] along [011], in 34.5 Å² and 111 atoms; the film is strained by −1.9% and −1.9% in the plane and +0.9% along its normal", "values": {"electron_barrier_eV": 1.91, "hole_barrier_eV": 1.94, "work_of_separation_J_per_m2": 2.21, "shortest_distance_across_A": 1.83, "interface_dipole_eV": -3.03}, "standard_errors": {"electron_barrier_eV": 0.06, "hole_barrier_eV": 0.06, "interface_dipole_eV": 0.06}, "definitions": {"electron_barrier_eV": "The substrate's conduction edge less the Fermi level.", "hole_barrier_eV": "The Fermi level less the substrate's valence edge.", "work_of_separation_J_per_m2": "The energy to part the interface into two relaxed slabs, with the film still strained.", "shortest_distance_across_A": "The shortest distance between an atom of the substrate and one of the film.", "interface_dipole_eV": "How far joining raises the film's levels against the substrate's, from where a common vacuum level puts them.", "standard_errors": "Rough allowances for tied endings, a field in a slab, charge in r²SCAN's bands or a semimetal's gap on the k-mesh. They aren't statistical, and leave out the method's own error."}, "search": ["the learned potential PET-MAD, with D3's dispersion, relaxed 32 placings of 2 pairs of endings, and has a work of separation of 1.96 J/m² for this one", "CoCr₂O₄ ends, before relaxing and in one cell of its face, in CrO₂, Co at 1.1 Å, Cr₂O₄ at 2.2 Å (the cut goes through a plane of Cr₂O₄, and leaves it partly filled, with CrO₂)", "TiN ends, before relaxing and in one cell of its face, in TiN, TiN at 2.1 Å", "the potential has no spin, and was given Zn in place of Co and Ga in place of Cr"], "other_endings": ["in the same DFT with CoCr₂O₄ ending in another arrangement of the same planes, which ranks 0.12 J/m² behind: electron barrier 1.43 eV, hole barrier 2.42 eV, dipole −1.95 eV and work of separation 2.06 J/m², with a bare ionisation energy of 7.15 eV for CoCr₂O₄ and Ti–O nearest across (its joined cell's furthest atom, of Cr, moved 1.65 Å; less sure, for a rearranged joined cell and the start of a reaction or of mixing)"], "bonding": "shortest distance across 1.83 Å (Ti–O, the film's atom first); contacts within 1.17 times their covalent radii and 0.7 Å of both atoms' shortest: Ti–O 5.8 per nm² at 1.83 Å, N–Cr 2.9 per nm² at 2.08 Å", "magnetism": ["bulk CoCr₂O₄ is ferrimagnetic, with 2.6 µB on Co (opposed) and 2.8 µB on Cr and 3.0 µB for each formula unit, which came lowest from 7 collinear starts in VASP's r²SCAN before it was relaxed, by 5 meV for each magnetic atom; longer and non-collinear orders weren't tried, and the real crystal's may differ", "in our DFT code's spheres, which differ from VASP's, its magnetic atoms nearest the interface have 2.6 µB on Cr, against 1.9 µB on Cr at the bare face; inside the slab they have 2.4 µB on Cr and 2.4 µB on Co", "with spins started as in the bulk, the joined cell has 28.7 µB, and its parts 27.0"], "moments_of_the_structures_atoms_bohr_magnetons": [-0.18, -0.23, 2.02, -2.33, -0.01, -0.05, 2.38, 2.38, -0.01, -0.01, -2.36, -0.05, -0.05, 2.41, 2.41, -0.03, -0.03, -2.37, -0.03, -0.03, 2.42, 2.42, -0.04, -0.04, -2.38, -0.03, -0.03, 2.41, 2.41, -0.03, -0.03, -2.38, -0.03, -0.03, 2.41, 2.41, -0.03, -0.03, -2.38, -0.03, -0.03, 2.41, 2.41, -0.03, -0.03, -2.38, -0.03, -0.03, 2.4, 2.41, -0.03, -0.03, -2.33, -0.03, -0.02, 2.43, 2.43, -0.04, -0.02, -2.34, 2.58, -0.02, -0.02, 0.01, 0.0, 0.0, 0.0, 0.01, 0.0, -0.0, -0.0, 0.03, 0.01, 0.01, -0.0, 0.01, -0.0, 0.01, 0.0, -0.0, 0.0, 0.02, 0.0, -0.0, 0.0, 0.04, 0.0, 0.01, 0.0, 0.0, 0.0, -0.0, 0.0, -0.0, -0.0, 0.01, 0.01, 0.01, 0.01, -0.0, -0.0, 0.01, 0.0, 0.01, 0.0, 0.02, -0.0, -0.07, 0.0, 0.04, -0.0], "structure": {"cell_A": [[5.871, 0.0, 0.0], [0.0, 5.871, 0.0], [0.0, 0.0, 44.8]], "symbols": "O O Cr Co O O Cr Cr O O Co O O Cr Cr O O Co O O Cr Cr O O Co O O Cr Cr O O Co O O Cr Cr O O Co O O Cr Cr O O Co O O Cr Cr O O Co O O Cr Cr O O Co Cr O O Ti N Ti N Ti N Ti N Ti N Ti N Ti N Ti N Ti N Ti N Ti N Ti N Ti N Ti N Ti N Ti N Ti N Ti N Ti N Ti N Ti N Ti N Ti N Ti N", "substrate_atoms": 63, "positions_from_the_learned_potential_A": [[1.27, 0.94, 6.53], [4.36, 5.6, 6.5], [2.89, 0.49, 6.87], [5.85, 0.05, 7.56], [2.87, 4.18, 8.67], [2.99, 1.59, 8.62], [1.48, 2.88, 8.81], [4.35, 2.99, 8.87], [5.82, 1.66, 8.88], [0.01, 4.24, 8.79], [2.94, 5.8, 9.8], [4.53, 2.96, 10.8], [1.33, 2.92, 10.78], [0.02, 4.41, 10.84], [5.85, 1.47, 10.85], [1.33, 0.0, 10.93], [4.54, 5.87, 10.94], [2.92, 2.94, 11.91], [-0.0, 1.34, 12.84], [-0.0, 4.53, 12.84], [4.4, -0.0, 12.93], [1.47, -0.0, 12.93], [2.94, 4.53, 13.02], [2.94, 1.34, 13.02], [-0.0, 2.94, 13.97], [1.6, -0.0, 14.91], [4.27, -0.0, 14.91], [2.94, 1.47, 15.0], [2.94, 4.4, 15.0], [4.27, 2.94, 15.09], [1.6, 2.94, 15.09], [0.0, 0.0, 16.04], [2.94, 4.27, 16.99], [2.94, 1.6, 16.99], [1.47, 2.94, 17.08], [4.4, 2.94, 17.08], [0.0, 1.6, 17.17], [0.0, 4.27, 17.17], [2.94, -0.0, 18.12], [4.53, 2.94, 19.06], [1.34, 2.94, 19.06], [-0.0, 4.4, 19.16], [-0.0, 1.47, 19.16], [1.34, -0.0, 19.25], [4.53, 5.87, 19.25], [2.94, 2.94, 20.12], [5.86, 1.33, 21.19], [5.86, 4.54, 21.19], [4.4, 5.87, 21.2], [1.47, 5.87, 21.19], [2.96, 4.54, 21.31], [2.96, 1.34, 21.31], [0.07, 2.93, 22.3], [1.62, 0.0, 23.23], [4.17, 0.0, 23.32], [2.88, 1.5, 23.22], [2.88, 4.37, 23.22], [4.25, 2.93, 23.62], [1.69, 2.94, 23.42], [5.87, 5.87, 24.33], [5.05, 2.93, 25.36], [0.16, 1.44, 25.54], [0.16, 4.43, 25.54], [1.68, 5.87, 38.09], [0.22, 1.46, 38.3], [0.21, 1.46, 36.07], [1.68, 5.87, 36.09], [1.68, 5.87, 33.98], [0.22, 1.46, 33.95], [0.21, 1.46, 31.8], [1.68, 5.86, 31.86], [1.66, 5.86, 29.74], [0.21, 1.47, 29.68], [0.25, 1.42, 27.52], [1.71, 5.86, 27.54], [4.62, 5.87, 38.09], [3.15, 1.46, 38.3], [3.15, 1.46, 36.07], [4.62, 5.87, 36.09], [4.62, 5.87, 33.98], [3.15, 1.46, 33.95], [3.15, 1.46, 31.8], [4.62, 5.87, 31.86], [4.64, 5.87, 29.73], [3.15, 1.46, 29.71], [3.14, 1.45, 27.73], [4.6, 5.87, 27.6], [1.68, 2.93, 38.09], [0.22, 4.4, 38.3], [0.21, 4.4, 36.07], [1.68, 2.93, 36.09], [1.68, 2.93, 33.98], [0.22, 4.4, 33.95], [0.21, 4.4, 31.8], [1.68, 2.93, 31.86], [1.66, 2.93, 29.73], [0.21, 4.39, 29.68], [0.25, 4.44, 27.52], [1.7, 2.93, 27.57], [4.62, 2.93, 38.09], [3.15, 4.4, 38.3], [3.15, 4.4, 36.07], [4.62, 2.93, 36.09], [4.62, 2.93, 33.98], [3.15, 4.4, 33.95], [3.15, 4.4, 31.8], [4.62, 2.93, 31.85], [4.64, 2.93, 29.74], [3.15, 4.4, 29.71], [3.14, 4.41, 27.73], [4.57, 2.93, 27.37]], "relaxed_positions_A": [[1.27, 0.94, 6.53], [4.36, 5.6, 6.5], [2.89, 0.49, 6.87], [5.85, 0.05, 7.56], [2.87, 4.18, 8.67], [2.99, 1.59, 8.62], [1.48, 2.88, 8.81], [4.35, 2.99, 8.87], [5.82, 1.66, 8.88], [0.01, 4.24, 8.79], [2.94, 5.8, 9.8], [4.53, 2.96, 10.8], [1.33, 2.92, 10.78], [0.02, 4.41, 10.84], [5.85, 1.47, 10.85], [1.33, 0.0, 10.93], [4.54, 5.87, 10.94], [2.92, 2.94, 11.91], [0.0, 1.34, 12.84], [0.0, 4.53, 12.84], [4.4, 0.0, 12.93], [1.47, 0.0, 12.93], [2.94, 4.53, 13.02], [2.94, 1.34, 13.02], [0.0, 2.94, 13.97], [1.6, 0.0, 14.91], [4.27, 0.0, 14.91], [2.94, 1.47, 15.0], [2.94, 4.4, 15.0], [4.27, 2.94, 15.09], [1.6, 2.94, 15.09], [0.0, 0.0, 16.04], [2.94, 4.27, 16.99], [2.94, 1.6, 16.99], [1.47, 2.94, 17.08], [4.4, 2.94, 17.08], [0.0, 1.6, 17.17], [0.0, 4.27, 17.17], [2.94, 0.0, 18.12], [4.53, 2.94, 19.06], [1.34, 2.94, 19.06], [0.0, 4.4, 19.16], [0.0, 1.47, 19.16], [1.34, 0.0, 19.25], [4.53, 5.87, 19.25], [2.93, 2.94, 20.2], [5.87, 1.34, 21.13], [5.87, 4.53, 21.13], [4.41, 5.87, 21.23], [1.47, 5.87, 21.22], [2.94, 4.54, 21.3], [2.94, 1.33, 21.3], [0.07, 2.94, 22.3], [1.64, -0.0, 23.2], [4.26, -0.0, 23.2], [2.94, 1.5, 23.27], [2.94, 4.37, 23.27], [4.29, 2.94, 23.38], [1.69, 2.94, 23.27], [5.9, 5.87, 24.24], [4.53, 2.94, 25.3], [-0.04, 1.5, 25.42], [-0.04, 4.37, 25.42], [1.57, 5.87, 37.95], [0.1, 1.47, 38.15], [0.1, 1.47, 35.92], [1.57, 5.87, 35.95], [1.57, 5.87, 33.84], [0.1, 1.47, 33.8], [0.1, 1.47, 31.66], [1.56, 5.87, 31.71], [1.54, 5.87, 29.59], [0.09, 1.47, 29.52], [0.11, 1.45, 27.24], [1.57, 5.87, 27.4], [4.5, 5.87, 37.95], [3.03, 1.47, 38.15], [3.03, 1.47, 35.92], [4.5, 5.87, 35.95], [4.5, 5.87, 33.84], [3.03, 1.47, 33.8], [3.03, 1.47, 31.63], [4.5, 5.87, 31.71], [4.52, 5.87, 29.57], [3.03, 1.47, 29.52], [3.0, 1.45, 27.52], [4.48, 5.87, 27.48], [1.57, 2.93, 37.95], [0.1, 4.4, 38.15], [0.1, 4.4, 35.92], [1.57, 2.93, 35.95], [1.57, 2.94, 33.84], [0.1, 4.4, 33.8], [0.1, 4.4, 31.66], [1.56, 2.93, 31.71], [1.54, 2.93, 29.58], [0.09, 4.4, 29.52], [0.11, 4.42, 27.24], [1.56, 2.93, 27.46], [4.5, 2.93, 37.95], [3.03, 4.4, 38.15], [3.03, 4.4, 35.92], [4.5, 2.93, 35.95], [4.5, 2.94, 33.84], [3.03, 4.4, 33.8], [3.03, 4.4, 31.63], [4.5, 2.93, 31.7], [4.53, 2.93, 29.55], [3.03, 4.4, 29.52], [3.0, 4.42, 27.52], [4.47, 2.93, 27.37]], "largest_force_eV_per_A": 0.065}, "notes_on_the_results": {"warnings": ["The slab of CoCr₂O₄ carries a field, by which its levels are put 0.43 eV higher at the interface than in its middle. The values are less sure for that.", "Alone, the slab of CoCr₂O₄ has states deep in its gap, as a face that isn't fully reconstructed does. Its bare levels, the dipole and the work may therefore be far from a real surface's, and so may the line-up where the crystals hardly bond.", "Alone, the slab of CoCr₂O₄ has rearranged, moving an atom of Cr by 1.2 Å. Its bare levels are that slab's, and the work is measured against it."]}, "run_times": ["structure search with the learned potential PET-MAD and D3 (111 atoms): 268 s on 16 vCPUs (AMD EPYC).", "r²SCAN+rVV10 potentials and edges of a bulk crystal in our DFT code (14 atoms): 11 s on 16 vCPUs (AMD EPYC).", "HSE06 band edges of a bulk crystal in our DFT code (14 atoms): 33 s on 16 vCPUs (AMD EPYC).", "r²SCAN+rVV10 relaxation of a slab in our DFT code, 5 runs (48 to 111 atoms): 53 to 2,795 s each on 16 vCPUs (AMD EPYC).", "r²SCAN+rVV10 single point of a slab in our DFT code, 2 runs (111 atoms): 261 to 483 s each on 60 vCPUs (AMD EPYC, Intel Xeon).", "r²SCAN+rVV10 single point of a slab in our DFT code, 3 runs (48 to 63 atoms): 45 to 452 s each on 16 vCPUs (AMD EPYC, Intel Xeon)."]}